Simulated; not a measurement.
{"series": "Mn clusters on bare wurtzite ZnO(10-10)", "what_changes": "the number of atoms", "about": "These values are gathered from the members' own records, and the series may have further members that aren't given here. A pair of members is compared in the methods that have both. The methods disagree on it if two put it in opposite orders, each by more than any stated margin, and it's otherwise too close to tell if one is within that margin. Signs are counted likewise. A percentage is null where the mean size is within the margin. Agreement between methods doesn't show that they're right.", "quantities": [{"quantity": "binding of the last atom, against a lone adatom, in eV", "methods_and_checks": ["Slab DFT in our DFT code, on the lowest flat and heaped clusters that a search with learned potentials and DFT found. Each semilocal method relaxed those, and any hybrid's or VASP's values are single points. A positive binding is a gain. One that breaks or much stretches a bond of the slab counts as reacted, and is used only where no other was found, or where most clusters react. A cluster is heaped if an atom sits on top of others, or stands over 1.2 Å above one and clearly further from the slab, so an upright one counts. Any other is called flat, and can be tilted, puckered or even three-dimensional. Either may be a saddle. This method missed our own marks against measurements. In r²SCAN+rVV10, dimers' binding on metals had a median error of 47% (0.09 eV; always guessing the measured median gives 34%), too strong in 6 of 14, with the right sign in 10 of 11 changes over 0.1 eV. Lone atoms' binding, nearly all on metals, had a median error of 26% (0.53 eV; always guessing the measured median gives 15%), too strong in 21 of 26, with the right sign in 48 of 62 changes over 0.1 eV. Whether the flat cluster of six is the lower gave the observed wetting in 50 of 59 pairs, and wrongly said 'wets' in 9 and 'does not wet' in 0, while guessing that metals alone are wetted gets 50. No nitride, silica or passivated face was among these. The search can miss a form's lowest cluster, and the slab, its mesh or a sheet's cell can be too small. A search of twice the effort from another seed, on 25 random pairs whose surface mostly stays intact, ended over 0.1 eV lower for 8 of 129 structures and as much higher for 1 (by at most 1.2 eV, or 11% of that one's binding against free atoms). It found 6 forms that the first hadn't, and missed 3. With a denser mesh (and a metal one layer thicker) or a wider sheet, the binding per atom of 12 clusters of four against free atoms moved by at most 0.09 eV (2%). Heaped less flat moved by at most 0.11 eV (10% of its mean size), but for one case whose new search missed the lowest heap, by 2.0 eV."], "members": [{"member": "2 atoms", "note": "Its own record lists doubts.", "r²SCAN+rVV10": 0.5, "PBEsol": 0.58, "rev-vdW-DF2": 0.34, "HSE06+D3(BJ)": 0.32}, {"member": "3 atoms", "note": "A reacted structure lies 0.4 eV lower in r²SCAN+rVV10. Its own record lists doubts.", "r²SCAN+rVV10": -0.07, "PBEsol": -0.29, "rev-vdW-DF2": -0.34}, {"member": "4 atoms", "note": "Its flat form's atoms differ in height by 1.1 Å, so that form isn't a level layer. A reacted structure lies 0.5 eV lower in r²SCAN+rVV10. Its own record lists doubts.", "r²SCAN+rVV10": 0.32, "PBEsol": 0.65, "rev-vdW-DF2": 0.39}, {"member": "5 atoms", "note": "Its flat form's atoms differ in height by 0.9 Å, so that form isn't a level layer. Its own record lists doubts.", "r²SCAN+rVV10": 0.39, "PBEsol": 0.53, "rev-vdW-DF2": 0.24}, {"member": "6 atoms", "note": "Its flat form's atoms differ in height by 1.2 Å, so that form isn't a level layer. Its own record lists doubts.", "r²SCAN+rVV10": 0.19, "PBEsol": 0.2, "rev-vdW-DF2": 0.14}], "agreement": {"margin": 0.05, "all methods": {"on_each_member's_sign": {"agree": 5, "disagree": 0}, "on_each_pair's_order": {"agree": 7, "disagree": 2, "too_close_to_tell": 1}}, "PBEsol against r²SCAN+rVV10": {"on_each_member's_sign": {"agree": 5, "disagree": 0}, "on_each_pair's_order": {"agree": 7, "disagree": 2, "too_close_to_tell": 1}, "mean_difference": 0.068, "mean_absolute_difference_as_percent_of_the_mean_size": 53.1, "mean_absolute_difference_in_changes_between_members_as_percent_of_their_mean_size": 91.8}, "rev-vdW-DF2 against r²SCAN+rVV10": {"on_each_member's_sign": {"agree": 5, "disagree": 0}, "on_each_pair's_order": {"agree": 8, "disagree": 1, "too_close_to_tell": 1}, "mean_difference": -0.112, "mean_absolute_difference_as_percent_of_the_mean_size": 47.6, "mean_absolute_difference_in_changes_between_members_as_percent_of_their_mean_size": 59.0}}}, {"quantity": "heaped less flat, for the whole cluster (positive if flat is lower), in eV", "methods_and_checks": ["Slab DFT in our DFT code, on the lowest flat and heaped clusters that a search with learned potentials and DFT found. Each semilocal method relaxed those, and any hybrid's or VASP's values are single points. A positive binding is a gain. One that breaks or much stretches a bond of the slab counts as reacted, and is used only where no other was found, or where most clusters react. A cluster is heaped if an atom sits on top of others, or stands over 1.2 Å above one and clearly further from the slab, so an upright one counts. Any other is called flat, and can be tilted, puckered or even three-dimensional. Either may be a saddle. This method missed our own marks against measurements. In r²SCAN+rVV10, dimers' binding on metals had a median error of 47% (0.09 eV; always guessing the measured median gives 34%), too strong in 6 of 14, with the right sign in 10 of 11 changes over 0.1 eV. Lone atoms' binding, nearly all on metals, had a median error of 26% (0.53 eV; always guessing the measured median gives 15%), too strong in 21 of 26, with the right sign in 48 of 62 changes over 0.1 eV. Whether the flat cluster of six is the lower gave the observed wetting in 50 of 59 pairs, and wrongly said 'wets' in 9 and 'does not wet' in 0, while guessing that metals alone are wetted gets 50. No nitride, silica or passivated face was among these. The search can miss a form's lowest cluster, and the slab, its mesh or a sheet's cell can be too small. A search of twice the effort from another seed, on 25 random pairs whose surface mostly stays intact, ended over 0.1 eV lower for 8 of 129 structures and as much higher for 1 (by at most 1.2 eV, or 11% of that one's binding against free atoms). It found 6 forms that the first hadn't, and missed 3. With a denser mesh (and a metal one layer thicker) or a wider sheet, the binding per atom of 12 clusters of four against free atoms moved by at most 0.09 eV (2%). Heaped less flat moved by at most 0.11 eV (10% of its mean size), but for one case whose new search missed the lowest heap, by 2.0 eV."], "members": [{"member": "3 atoms", "note": "A reacted structure lies 0.4 eV lower in r²SCAN+rVV10. Its own record lists doubts.", "r²SCAN+rVV10": 0.37, "PBEsol": -0.08, "rev-vdW-DF2": 0.1}, {"member": "4 atoms", "note": "Its flat form's atoms differ in height by 1.1 Å, so that form isn't a level layer. A reacted structure lies 0.5 eV lower in r²SCAN+rVV10. Its own record lists doubts.", "r²SCAN+rVV10": -0.11, "PBEsol": -0.02, "rev-vdW-DF2": -0.04, "HSE06+D3(BJ)": -0.09}, {"member": "5 atoms", "note": "Its flat form's atoms differ in height by 0.9 Å, so that form isn't a level layer. Its own record lists doubts.", "r²SCAN+rVV10": 0.74, "PBEsol": 0.12, "rev-vdW-DF2": 0.32}, {"member": "6 atoms", "note": "Its flat form's atoms differ in height by 1.2 Å, so that form isn't a level layer. Its own record lists doubts.", "r²SCAN+rVV10": -0.02, "PBEsol": -0.09, "rev-vdW-DF2": -0.01, "HSE06+D3(BJ)": 0.1}], "agreement": {"margin": 0.05, "all methods": {"on_each_member's_sign": {"agree": 1, "disagree": 2, "too_close_to_tell": 1}, "on_each_pair's_order": {"agree": 3, "disagree": 2, "too_close_to_tell": 1}}, "PBEsol against r²SCAN+rVV10": {"on_each_member's_sign": {"agree": 1, "disagree": 1, "too_close_to_tell": 2}, "on_each_pair's_order": {"agree": 3, "disagree": 2, "too_close_to_tell": 1}, "mean_difference": -0.263, "mean_absolute_difference_as_percent_of_the_mean_size": 99.2, "mean_absolute_difference_in_changes_between_members_as_percent_of_their_mean_size": 85.4}, "rev-vdW-DF2 against r²SCAN+rVV10": {"on_each_member's_sign": {"agree": 2, "disagree": 0, "too_close_to_tell": 2}, "on_each_pair's_order": {"agree": 5, "disagree": 0, "too_close_to_tell": 1}, "mean_difference": -0.152, "mean_absolute_difference_as_percent_of_the_mean_size": 62.1, "mean_absolute_difference_in_changes_between_members_as_percent_of_their_mean_size": 59.5}, "HSE06+D3(BJ) against r²SCAN+rVV10": {"on_each_member's_sign": {"agree": 1, "disagree": 0, "too_close_to_tell": 1}, "on_each_pair's_order": {"agree": 1, "disagree": 0}, "mean_difference": 0.07, "mean_absolute_difference_as_percent_of_the_mean_size": 107.7, "mean_absolute_difference_in_changes_between_members_as_percent_of_their_mean_size": 111.1}}}]}